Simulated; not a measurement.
{"material": "R-3m Sb(0001) on Fm-3m PbS(111)", "family": "metals on semiconductors and insulators", "design": {"substrate": "PbS", "film": "Sb", "fit": 1}, "method": "One abrupt interface between two stoichiometric slabs in vacuum, at 0 K, with the film strained to the substrate. Indices are on the axes of each space group's standard setting. Each crystal was relaxed beforehand in r²SCAN+rVV10 in VASP. The learned potential PET-MAD ranked its faces and endings, and with D3 chose the arrangement, and but for magnetic metals and some other magnets set the film's thinning and inner displacements and each slab's far face, which DFT holds as they are. r²SCAN+rVV10 in our DFT code (PAW, 480 eV, dipole correction) relaxed up to 6 Å on each side of the interface, and the same atoms of each slab alone, for up to three pairs of endings. The values are those of the pair with the highest work of separation less the cost of its two cuts, which is the potential's less what the bare slabs gain in DFT. Band edges are those of the unstrained bulk crystals in HSE06, plus any spin–orbit shift, lined up by the atoms' potentials in each slab's middle, and followed to the interface along any field there. The spin–orbit shifts of PbS are HSE06's own, on that build. They're how far the whole zone's edges move, against the mean potential, when the coupling is turned on.", "check_against_measurements": {"summary": "The barriers were compared with published measurements on 249 pairs, whatever face was measured and with a pair's two barriers related by its measured gap, and were 0.45 eV off for electrons and 0.53 for holes (root mean square), with the largest misses on wide gaps. Their differences between two substrates under one metal beat predicting none, though for electrons only narrowly without the gaps of over 5 eV, but those between two metals on one substrate didn't: they were 0.44 eV off against 0.38, though 70% of those measured at 0.2 eV or more had the right sign. The works were compared with those of 62 pairs, mostly from liquid drops on ceramics or glass and then raised by 28% (the median by which the solid metals' calculated surface energies exceed their liquids' measured surface tensions), and were 0.76 J/m² too high on average, most of all on nitrides, SiC and diamond, and their differences were worse than predicting none (1.04 against 0.54 J/m²). The dipole is unchecked. Where two metals' barriers were calculated to differ by 0.65 eV or more, the measured difference was typically a third of that, so a ranking of metals is the calculation's, and may not hold in real contacts. The 25 electron barriers that were calculated at 0.6 eV or less, with 1.5 eV or more for holes, were 0.5 eV too low on average. About a fifth of the library was added after this comparison: most of its magnets, ordered alloys and semimetals, every crystal of over 24 atoms, and those with Pr, Nd or a noble gas. Eleven electron barriers with those metals, seven of them Cr's, were then 0.77 eV off, or 0.43 without Cr on BN, which was 2.2 eV too low. Three more were stopped unfinished.", "properties": {"electron barrier": {"bar": "missed, with an error in a change of substrate of 0.63 eV, against a bar of 0.40 and 1.31 for predicting no change", "least_change_taken_as_resolved": "0.65 eV"}, "hole barrier": {"bar": "missed, with an error in a change of substrate of 0.80 eV, against a bar of 0.40 and 1.71 for predicting no change", "least_change_taken_as_resolved": "0.8 eV"}}, "failed": {"a barrier's change between two metals on one substrate": "an error of 0.44 eV, against a bar of 0.40 and 0.38 for predicting no change", "work of separation": "an error in a change of 1.04 J/m², against a bar of 0.45 and 0.54 for predicting no change"}}, "known_limit": "Against measurements of liquid metals on crystals with a gap, this method's works of separation did worse than predicting no change. They are those of ideal, clean faces, and can be many times the measured ones, above all on diamond, SiC and nitrides. Our DFT code often warns that a k-mesh, which is shifted off Γ, lacks the crystal's symmetry. For 107 bulk crystals with that warning, the HSE06 gaps were within 0.1 eV of VASP's. Its effect on the slabs is untested.", "warnings": ["Nothing tests how far the two crystals would react in time, or whether this interface could be grown. Other faces, endings or oxygen contents can give very different values."], "caution": "Some of these results are doubtful; see the notes after them.", "substrate": {"formula": "PbS", "space_group": "Fm-3m", "lattice_lengths_A": [5.944, 5.944, 5.944], "face": "(111)", "cells_in_the_ending": 2, "outer_planes_before_relaxing": "Pb, S₂ at 1.7 Å", "on_the_relaxed_bare_face": "each element's outermost atom lies at a depth of 0.0 Å for Pb and 1.3 Å for S", "hse06_gap_eV": 0.3, "r2scan_rvv10_gap_without_spin_orbit_coupling_eV": 0.59, "spin_orbit_coupling_included": true, "bare_ionisation_energy_eV": 4.01, "bare_electron_affinity_eV": 3.71}, "film": {"formula": "Sb", "space_group": "R-3m", "lattice_lengths_A": [4.33, 4.33, 11.337], "face": "(0001)", "cells_in_the_ending": 1, "outer_planes_before_relaxing": "Sb, Sb at 1.5 Å", "note": "The lattice lengths are the unstrained crystal's, and the bare levels the strained film's.", "bare_work_function_eV": 4.04}, "fit": "2 cells of Sb(0001) on 2 of PbS(111), with [1-210] along [10-1], in 30.6 Å² and 44 atoms; the film is strained by −2.9% and −2.9% in the plane and +4.0% along its normal", "values": {"electron_barrier_eV": -0.01, "hole_barrier_eV": 0.31, "work_of_separation_J_per_m2": 0.36, "shortest_distance_across_A": 3.44, "interface_dipole_eV": 0.34}, "standard_errors": {}, "definitions": {"electron_barrier_eV": "The substrate's conduction edge less the Fermi level.", "hole_barrier_eV": "The Fermi level less the substrate's valence edge.", "work_of_separation_J_per_m2": "The energy to part the interface into two relaxed slabs, with the film still strained.", "shortest_distance_across_A": "The shortest distance between an atom of the substrate and one of the film.", "interface_dipole_eV": "How far joining raises the film's levels against the substrate's, from where a common vacuum level puts them."}, "search": ["the learned potential PET-MAD, with D3's dispersion, relaxed 32 placings, and has a work of separation of 0.40 J/m² for this one", "PbS(111) is made neutral by a partly filled outer plane, and ends, before relaxing and in 2 cells of its face, in Pb, S₂ at 1.7 Å", "Sb ends, before relaxing and in one cell of its face, in Sb, Sb at 1.5 Å"], "other_endings": [], "bonding": "shortest distance across 3.44 Å (Sb–Pb, the film's atom first); contacts within 1.17 times their covalent radii and 0.7 Å of both atoms' shortest: none", "structure": {"cell_A": [[4.203, 0.0, 0.0], [0.0, 7.28, 0.0], [0.0, 0.0, 53.76]], "symbols": "Pb S S Pb Pb S S Pb Pb S S Pb Pb S S Pb Pb S S Pb Pb S S Pb Pb S S Pb Sb Sb Sb Sb Sb Sb Sb Sb Sb Sb Sb Sb Sb Sb Sb Sb", "substrate_atoms": 28, "positions_from_the_learned_potential_A": [[2.11, 6.24, 7.25], [0.0, 5.03, 8.56], [2.1, 1.09, 8.77], [4.2, 0.05, 10.4], [2.11, 3.64, 10.4], [2.1, 5.99, 12.17], [0.0, 2.51, 12.07], [2.1, 1.21, 13.85], [0.0, 4.85, 13.85], [0.0, 0.0, 15.57], [2.1, 3.64, 15.57], [0.0, 2.43, 17.28], [2.1, 6.07, 17.28], [2.1, 1.21, 19.0], [0.0, 4.85, 19.0], [2.1, 3.64, 20.72], [0.0, 0.0, 20.72], [0.0, 2.43, 22.43], [2.1, 6.07, 22.43], [0.0, 4.85, 24.15], [2.1, 1.21, 24.15], [2.1, 3.71, 25.79], [4.2, 7.21, 25.86], [2.1, 6.08, 27.59], [0.0, 2.37, 27.61], [4.2, 4.74, 29.35], [2.1, 1.29, 29.22], [2.1, 3.5, 30.66], [0.0, 4.86, 46.51], [2.11, 6.07, 44.95], [4.2, 0.01, 42.53], [2.1, 1.22, 40.97], [2.1, 6.08, 38.62], [4.2, 0.01, 37.06], [0.0, 4.89, 34.61], [2.1, 6.11, 33.04], [2.11, 1.22, 46.51], [0.01, 2.43, 44.95], [2.1, 3.65, 42.53], [0.0, 4.86, 40.97], [4.2, 2.44, 38.62], [2.1, 3.65, 37.06], [2.1, 1.2, 34.69], [0.0, 2.41, 33.14]], "relaxed_positions_A": [[2.11, 6.24, 7.25], [0.0, 5.03, 8.56], [2.1, 1.09, 8.77], [4.2, 0.05, 10.4], [2.11, 3.64, 10.4], [2.1, 5.99, 12.17], [0.0, 2.51, 12.07], [2.1, 1.21, 13.85], [0.0, 4.85, 13.85], [0.0, 0.0, 15.57], [2.1, 3.64, 15.57], [0.0, 2.43, 17.28], [2.1, 6.07, 17.28], [2.1, 1.21, 19.0], [0.0, 4.85, 19.0], [2.1, 3.64, 20.72], [0.0, 0.0, 20.72], [0.0, 2.43, 22.43], [2.1, 6.07, 22.43], [0.0, 4.85, 24.15], [2.1, 1.21, 24.15], [2.1, 3.71, 25.83], [4.2, 7.22, 25.9], [2.1, 6.06, 27.56], [0.0, 2.35, 27.6], [4.2, 4.77, 29.35], [2.1, 1.27, 29.24], [2.1, 3.51, 30.63], [0.0, 4.86, 46.48], [2.11, 6.07, 44.92], [4.2, 0.02, 42.5], [2.1, 1.23, 40.94], [2.1, 6.08, 38.59], [4.2, 0.0, 37.03], [-0.0, 4.9, 34.52], [2.1, 6.14, 32.96], [2.11, 1.22, 46.48], [0.01, 2.43, 44.92], [2.1, 3.66, 42.5], [0.0, 4.87, 40.94], [4.2, 2.44, 38.59], [2.1, 3.65, 37.02], [2.1, 1.2, 34.68], [-0.0, 2.38, 33.1]], "largest_force_eV_per_A": 0.023}, "notes_on_the_results": {"warnings": ["PbS's bare levels, and so the dipole, are those of its partly filled plane, and may be far from a real surface's. So may the line-up, where the crystals hardly bond.", "Spin–orbit coupling may close or invert PbS's gap, so its edges may be out by a few tenths of an eV.", "A negative barrier's size isn't reliable, since the edges were corrected after the charge had settled, and the k-mesh misses the band's extremum. It means that there is little or no barrier, and that the other is about the gap.", "Sb has few states at its Fermi level, which its faces, strain or doping can therefore move, and it's calculated without spin–orbit coupling.", "The comparison with measurements had no search of the whole zone, and took every spin–orbit shift from r²SCAN, so it doesn't test how the edges of PbS are found here."]}, "run_times": ["structure search with the learned potential PET-MAD and D3 (44 atoms): 135 s on 16 vCPUs (AMD EPYC).", "r²SCAN+rVV10 potentials and edges of a bulk crystal in our DFT code (2 atoms): 5 s on 16 vCPUs (AMD EPYC).", "HSE06 band edges of a bulk crystal in our DFT code (2 atoms): 8 s on 16 vCPUs (AMD EPYC).", "r²SCAN+rVV10 relaxation of a slab in our DFT code, 3 runs (16 to 44 atoms): 23 to 56 s each on 16 vCPUs (AMD EPYC).", "r²SCAN+rVV10 single point of a slab in our DFT code, 3 runs (16 to 44 atoms): 42 to 251 s each on 16 vCPUs (AMD EPYC).", "HSE06 band edges of PbS, at listed points and over the zone, in our DFT code (2 atoms): 9 s on 16 vCPUs (AMD EPYC).", "HSE06 band edges of PbS over the zone, without and with spin–orbit coupling, each started from r²SCAN, in our DFT code (2 atoms): 54 s on 16 vCPUs (Intel Xeon)."]}